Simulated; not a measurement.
{"formula": "Zr3Ni2Zn3", "space_group": "P-62m", "property": "plasma frequency and Fermi velocity", "method": {"name": "r²SCAN", "program": "The DFT code and BoltzTraP2 26.3.1", "known_error": "In our tests on 28 metals, its plasma frequencies missed the measured ones by 13% in the median and were mostly too high, most of all in the magnets Fe and FeSn, at 1.7 and 2.6 times the measured."}, "notes": ["BoltzTraP2 interpolated the bands from 336 irreducible k-points. The sums over the Fermi surface are at 300 K, without spin–orbit coupling. The plasma frequency is Drude's, unscreened. All electrons are taken to have one mean free path λ, which isn't calculated. Correlations that make electrons heavier are left out."], "values": {"plasma_frequency_eV": 3.9, "rms_fermi_velocity_1e5_m_per_s": 3.37, "resistivity_times_mean_free_path_1e-16_ohm_m2": 11.5, "lowest_plasma_frequency_eV": 3.06, "highest_plasma_frequency_eV": 5.17, "resistivity_times_mean_free_path_along_best_axis_1e-16_ohm_m2": 6.66, "resistivity_times_mean_free_path_along_worst_axis_1e-16_ohm_m2": 18.2}, "structure": {"cell": {"a": 6.741, "c": 3.395}, "sites": [["Zr", "3f", 0.4144, 0, 0], ["Ni", "2d", "1/3", "2/3", 0.5], ["Zn", "3g", 0.7675, 0, 0.5]], "relaxed_in": "r²SCAN", "starting_structure": "a guess, made by putting other elements into a known structure and scaling its cell"}, "ground_state": {"method": "r²SCAN", "program": "dft", "energy_above_hull_meV_per_atom": 57, "magnetic_order": "none"}, "notes_on_the_results": {"notes": ["The plasma frequency is 3.06 eV in the ab plane and 5.17 along c, with a root mean square of 3.90. On their own k-mesh, these sums have 0.85 states per eV and atom at the Fermi level.", "The resistivity times λ is 18.2 × 10⁻¹⁶ Ω m² in the ab plane and 6.66 along c, with a harmonic mean of 11.5."]}, "run_times": {"this_property": ["r²SCAN single point with band energies, 2 runs (8 atoms, 432 k-points): 23 s (bands at 64 k-points) and 29 s (bands at 140 k-points) on 4 vCPUs (AMD EPYC).", "r²SCAN single point with band energies, 3 runs (8 atoms, 432 k-points): from 12 s (bands at 336 k-points) to 18 s (bands at 320 k-points) on 16 vCPUs (AMD EPYC), summing to 46 s.", "BoltzTraP2, band interpolation and Boltzmann transport, 3 runs (8 atoms, 6 bands): from 4 s (64 irreducible k-points) to 5 s (336 irreducible k-points) on 4 vCPUs (AMD EPYC), summing to 13 s.", "Together these used 17 vCPU-minutes."]}}